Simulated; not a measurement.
{"reaction": "Hf(MeCp)2(CH3)2 + Si(OH)(NH2)3 → Hf(OSi(NH2)3)(MeCp)(CH3)2 + MeCpH", "site": "Si(OH)(NH2)3 stands for a silanol on nitride. The surface is silicon nitride.", "what": "Exchange. It breaks Hf–C and H–O, and makes Hf–O and H–C.", "abbreviations": {"MeCpH": "1-methylcyclopentadiene, C6H8", "MeCp": "methylcyclopentadienyl, C6H7"}, "about": "In area-selective deposition, unwanted growth often starts at a few sites or flaws of the surface that should stay bare. This is one first reaction at such a site, of a precursor, a fragment of one, an inhibitor, a co-reactant or a by-product. The second reactant is a small molecule that stands for one site of a surface, and its other groups only cap the bonds that would go on into the solid. It's free in the gas, so it lacks the solid's stiffness, crowding and neighbouring sites, and a cap that bends round and binds can set a value or a trend. Each molecule is taken as a monomer, though some dimerise, as many of Al's do. The entropies and rates are those of two free molecules, so they don't give a chance of sticking to a surface. The reaction was listed by rule, so the same pair may react faster in another way, and its molecules may never have been made. A complex may be held by a cap, and needn't be the lowest. Formulas show which atoms were joined at the start, and no multiple bonds.", "method": {"program": "PySCF 2.15.1, in Gaussian basis sets with density fitting. Elements beyond Kr have scalar-relativistic core potentials, and lighter ones no relativity.", "search": "The learned potential OrbMol-v2 searched each molecule's shapes, conformers and spins. It sought the path from random guesses with the bonds half made, and by drawing the free molecules together, and followed each saddle down on both sides. Isomers of one complex are taken to interconvert freely.", "structures": "The lowest few forms of each molecule and the lowest path's saddles were relaxed in ωB97X-D3(BJ), in def2-TZVP with def2-SVP on C and H. So were that path's intermediates, and the reactants' complex and the deepest one where the potential binds them by over 34 kJ/mol, in one whole spin. That functional also gave the harmonic vibrations (by finite differences), the dipoles, the Mayer bond orders and the Hirshfeld charges, whose free atoms are spherical, spin-restricted Hartree–Fock ones.", "energies": "Single points on those structures in def2-TZVPD, with no counterpoise correction. ωB97M-V is the main method, and each molecule has the spin that is lowest in it. Open shells are unrestricted, and so is a singlet saddle, pair's complex or molecule with a partly filled d shell, where ωB97X-D3(BJ) finds that lower. Those states were tested for stability only in that functional, from which the others start. The d⁰ molecules of Cr, Ru and Os were tested too, unless a doubt says otherwise, but are taken as open shells only where all four functionals prefer that by 8 kJ/mol or more, since exact exchange favours it. Other singlet molecules are restricted and untested. r²SCAN has no exact exchange, and usually puts barriers too low. Spin–orbit coupling is left out, but for the levels of free O, OH and halogen atoms, which are from separate first-order PBE0 runs in our DFT code.", "thermal_terms": "Ideal gases at 1 bar, of rigid rotors with unscaled harmonic vibrations, each in one conformer. The entropy of modes under about 100 cm⁻¹ is damped by Grimme's formula. All the methods share these terms.", "rates": "Transition-state theory from the free reactants over each saddle, with Eckart's tunnelling. That is in series with their meeting, as hard spheres 5 Å across, and with the products' parting, by detailed balance with such a meeting (or for a single product, with its falling apart at kT/h). They're forward rates, in the limit of high pressure, with any complex in a steady state. An error of 10 kJ/mol changes one eightfold at 300 °C. The shared entropies' error can be tenfold too, and isn't in the spread."}, "known_errors": ["Against measurements on small molecules, ωB97M-V missed three of our five marks. Its reaction enthalpies are off by 7 kJ/mol on average (8%) in 27 cases with no transition metal, which passed, and by 20 (24%) in 14 with one, which missed. Its 16 rates of abstraction are off threefold on average, which passed. Its 12 other rates are off twentyfold, and their changes between like cases by 106%, which missed. The worst are its only two of transition metals: Ti(NMe2)4 with NH3 is ten million times too slow, for no known reason, and Fe(CO)4 with H2, which changes spin, 20,000 times too fast. Its 20 activation energies are off by 7 kJ/mol (42%), which missed. In that order CCSD(T), which lacks that Ti case, is off by 6%, 16%, elevenfold, eightfold and 21%. Four more cases have no calculated rate. Nearly all the rates are of silanes and germanes, and none is of Mo, W, Ru, Rh or Ir, nor of an exchange between centres, a silylation, an addition to an oxo or a transfer of O.", "In 47 random cases with a rate, most of them small, a separate search from other random starts gave one over ten times higher in 1 (2%), by 300,000 times, and over ten times lower in 2.", "DFT refines only the potential's lowest saddle for a stage, unless that fails. ", "No site's model was checked against a measurement on a surface. So a small difference between two sites may be chance."], "molecules": {"Hf(MeCp)2(CH3)2": {"spin": "singlet", "reacting_bonds": ["Hf–C 2.49 Å, order 0.36; summed over that group's 5 donor atoms, 1.62"], "charges_e": ["Hf +0.53"], "dipole_D": 1.94, "symmetry_number": 2}, "Si(OH)(NH2)3": {"spin": "singlet", "reacting_bonds": ["H–O 0.96 Å, order 0.94"], "dipole_D": 1.44, "symmetry_number": 1}, "Hf(OSi(NH2)3)(MeCp)(CH3)2": {"search": "This form is from a further search, which drew its ligands' loose donor atoms to the metal. It's 7 kJ/mol under the first search's in ωB97M-V, from which the path was sought.", "spin": "singlet", "reacting_bonds": ["Hf–O 2.03 Å, order 0.85"], "charges_e": ["Hf +0.62"], "dipole_D": 2.86, "symmetry_number": 1}, "MeCpH": {"spin": "singlet", "reacting_bonds": ["H–C 1.11 Å, order 0.92"], "dipole_D": 0.74, "symmetry_number": 1}}, "reaction_enthalpy_at_298_K_kJ_mol": {"ωB97M-V": -8.6, "PW6B95-D3(BJ)": -4.2, "PBE0-D3(BJ)": -8.3, "r²SCAN-D4": -16.0, "signs": "agree"}, "of_which_zero_point_kJ_mol": -2.1, "reaction_entropy_at_298_K_J_mol_K": 10.1, "paths": [{"whole_spin": "singlet", "tries": 248, "path": "The lowest found. A lower one may exist.", "stages": [{"saddle_between": "the reactants' complex and the products' complex, by descents on the potential, whose saddle is like this one", "imaginary_mode_cm-1": "1305i", "enthalpy_over_the_free_reactants_at_298_K_kJ_mol": {"ωB97M-V": 58.7, "PW6B95-D3(BJ)": 65.0, "PBE0-D3(BJ)": 50.1, "r²SCAN-D4": 41.2, "range": "23.8 kJ/mol, 44% of their mean size", "signs": "agree"}, "of_which_zero_point_kJ_mol": -11.4, "entropy_at_298_K_J_mol_K": -198.7, "parting": ["Hf–C 2.66 Å, order 0.34; summed over that group's 5 donor atoms, 0.64", "H–O 1.24 Å, order 0.36"], "forming": ["Hf–O 2.12 Å, order 0.56", "H–C 1.40 Å, order 0.49"], "charge_on_the_first_reactants_atoms_e": -0.02, "structure_Å": "Hf 0.00 0.00 0.00; C -0.58 1.91 1.07; H -1.43 1.72 1.75; H 0.27 2.20 1.72; H -0.84 2.79 0.46; C 0.15 -0.89 2.06; H 1.15 -0.61 2.46; H 0.07 -1.99 2.12; H -0.60 -0.47 2.74; C -2.94 -1.48 1.36; H -3.05 -0.60 2.02; H -3.95 -1.87 1.16; H -2.38 -2.25 1.91; C -2.26 -1.12 0.08; C -1.39 -1.95 -0.68; H -1.02 -2.93 -0.38; C -1.03 -1.26 -1.87; H -0.34 -1.62 -2.64; C -1.68 0.00 -1.85; H -1.60 0.77 -2.62; C -2.43 0.09 -0.65; H -3.03 0.94 -0.34; C 3.61 -0.06 -3.65; H 4.15 -0.87 -3.13; H 4.37 0.59 -4.12; H 3.00 -0.50 -4.46; C 2.76 0.72 -2.69; C 3.19 1.16 -1.38; H 4.23 1.20 -1.05; C 2.11 1.93 -0.81; H 2.14 2.47 0.13; C 1.01 1.80 -1.67; H 0.06 2.32 -1.55; C 1.43 1.07 -2.84; H 0.79 0.81 -3.69; N 1.65 -3.46 0.33; H 1.47 -3.14 1.27; H 1.87 -4.44 0.31; Si 2.46 -2.40 -0.75; N 2.14 -3.06 -2.29; H 1.28 -3.54 -2.49; H 2.59 -2.70 -3.12; N 4.16 -2.19 -0.71; H 4.58 -1.61 0.00; H 4.77 -2.95 -0.97; O 1.88 -0.89 -0.39; H 2.62 0.01 -0.82"}]}], "rates": {"°C": [100, 200, 300, 400], "log10_rate_constant_cm3_per_molecule_and_s": {"ωB97M-V": [-24.6, -23.0, -21.9, -21.1], "PW6B95-D3(BJ)": [-25.5, -23.7, -22.5, -21.6], "PBE0-D3(BJ)": [-23.4, -22.1, -21.2, -20.5], "r²SCAN-D4": [-22.2, -21.1, -20.3, -19.8], "range": [3.3, 2.6, 2.2, 1.8]}, "ωB97M-V_log10_chance_per_collision": [-15.0, -13.5, -12.4, -11.7], "ωB97M-V_limited_at_300_°C_by": "a saddle", "ωB97M-V_tunnelling_factor_at_the_highest_saddle": [3.5, 2.1, 1.6, 1.4]}, "doubts": ["Some of these results are doubtful; see the notes after them."], "notes_on_the_results": {"doubts": ["In the product the new group has bent back and binds the metal again (Hf–N 2.43 Å, order 0.34), which lowers its enthalpy and entropy. A surface may not allow that, unless it's by a neighbouring group of the site itself.", "On the potential the singlet saddle's descent towards the reactants stops in a strained form, about 42 kJ/mol over them. The way between the two wasn't sought, so the barrier may be higher."]}, "run_times": ["search over shapes, conformers and spins, with the learned potential OrbMol-v2, 2 runs (33 to 35 atoms): 203 to 327 s each on 16 vCPUs (AMD EPYC).", "ωB97X-D3(BJ) relaxations and vibrations, and single points in four functionals, in PySCF, 3 runs (33 to 35 atoms): 4,568 to 7,314 s each on 16 vCPUs (AMD EPYC).", "search over shapes, conformers and spins, with the learned potential OrbMol-v2, 2 runs (12 to 14 atoms): 25 to 27 s each on 4 vCPUs (AMD EPYC, Intel Xeon).", "ωB97X-D3(BJ) relaxations and vibrations, and single points in four functionals, in PySCF (12 atoms): 212 s on 8 vCPUs (AMD EPYC).", "ωB97X-D3(BJ) relaxations and vibrations, and single points in four functionals, in PySCF (14 atoms): 354 s on 4 vCPUs (AMD EPYC).", "search for a reaction's path, with the learned potential OrbMol-v2 (47 atoms): 4,396 s on 16 vCPUs (AMD EPYC).", "ωB97X-D3(BJ) saddle search and vibrations, and single points in four functionals, in PySCF (47 atoms): 10,338 s on 32 vCPUs (AMD EPYC).", "search for a reaction's path, with the learned potential OrbMol-v2 (47 atoms): 4,425 s on 32 vCPUs (AMD EPYC).", "search for forms with a further donor on the metal, with the learned potential OrbMol-v2 (33 atoms): 129 s on 8 vCPUs (Intel Xeon)."]}